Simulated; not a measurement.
{"formula": "Fr3Mg2F7", "space_group": "I4/mmm", "property": "Bader charges", "method": {"name": "r²SCAN, with Bader's analysis of the density", "program": "our DFT code", "known_error": "In our tests on over 100 crystals, our DFT code's and VASP's mean charges of an element differed by 0.01 e in the median, and by about 0.3 e at most, in perchlorates, where our DFT code's match a calculation with all the electrons."}, "notes": ["A Bader charge is not an oxidation state: in a salt it's usually smaller, and in an alloy it also counts how the atoms share the space.", "Our own script averages the atoms' charges, and gives any maximum of the density on a bond between two like atoms of a non-metal or metalloid to those atoms.", "The values leave out spin–orbit coupling.", "The remaining notes are on the crystal's structure and ground state.", "Nearly all the compounds of Fr from which the hull is built are copies of like elements' compounds, so a missing competing phase is likelier than usual.", "The gap of a halide in r²SCAN is typically 25 to 35% too narrow, by our tests.", "With spin–orbit coupling a gap in r²SCAN is usually too narrow, so it needn't be nearer the real one than the gap without."], "values": {"mean_charges_e": {"Fr": 0.92, "Mg": 1.8, "F": -0.91}, "mean_basin_volumes_Å3": {"Fr": 34.1, "Mg": 5.0, "F": 14.6}}, "structure": {"cell": {"a": 4.243, "c": 23.793}, "sites": [["Fr", "2a", 0, 0, 0], ["Fr", "4e", 0, 0, 0.1862], ["Mg", "4e", 0, 0, 0.4114], ["F", "2b", 0, 0, 0.5], ["F", "4e", 0, 0, 0.3291], ["F", "8g", 0, 0.5, 0.0908]], "relaxed_in": "r²SCAN", "starting_structure": "a guess, made by putting other elements into another crystal's structure, with its cell estimated from like compounds, by learned potentials and a fit to DFT's volumes"}, "ground_state": {"method": "r²SCAN", "program": "our DFT code", "energy_above_hull_meV_per_atom": 48, "magnetic_order": "none"}, "run_times": {"this_property": ["Our DFT code, r²SCAN single point with Bader charges (12 atoms, 243 k-points): 19 s on 4 vCPUs (Intel Xeon)."]}}